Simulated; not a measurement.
{"formula": "TiMoZn6", "space_group": "P4/mmm", "property": "plasma frequency and Fermi velocity", "method": {"name": "r²SCAN", "program": "The DFT code and BoltzTraP2 26.3.1", "known_error": "In our tests on 28 metals, its plasma frequencies missed the measured ones by 13% in the median and were mostly too high, most of all in the magnets Fe and FeSn, at 1.7 and 2.6 times the measured."}, "notes": ["BoltzTraP2 interpolated the bands from 440 irreducible k-points. The sums over the Fermi surface are at 300 K, without spin–orbit coupling. The plasma frequency is Drude's, unscreened. All electrons are taken to have one mean free path λ, which isn't calculated. Correlations that make electrons heavier are left out."], "caution": "The crystal's structure or ground state is in some doubt; see the notes after the results.", "values": {"plasma_frequency_eV": 3.9, "rms_fermi_velocity_1e5_m_per_s": 4.83, "resistivity_times_mean_free_path_1e-16_ohm_m2": 16.7, "lowest_plasma_frequency_eV": 3.27, "highest_plasma_frequency_eV": 4.18, "resistivity_times_mean_free_path_along_best_axis_1e-16_ohm_m2": 13.9, "resistivity_times_mean_free_path_along_worst_axis_1e-16_ohm_m2": 28.0}, "structure": {"cell": {"a": 3.827, "c": 7.768}, "sites": [["Ti", "1a", 0, 0, 0], ["Mo", "1b", 0, 0, 0.5], ["Zn", "1c", 0.5, 0.5, 0], ["Zn", "1d", 0.5, 0.5, 0.5], ["Zn", "4i", 0, 0.5, 0.2516]], "relaxed_in": "r²SCAN", "starting_structure": "a guess, made by putting other elements into another crystal's structure, and relaxing or resizing it with learned potentials"}, "ground_state": {"method": "r²SCAN", "program": "dft", "energy_above_hull_meV_per_atom": 0, "magnetic_order": "none", "kind_of_order_is_decided_in_this_method": false}, "notes_on_the_results": {"notes": ["The plasma frequency is 4.18 eV in the ab plane and 3.27 along c, with a root mean square of 3.90. On their own k-mesh, these sums have 0.36 states per eV and atom at the Fermi level.", "The resistivity times λ is 13.9 × 10⁻¹⁶ Ω m² in the ab plane and 28.0 along c, with a harmonic mean of 16.7.", "The remaining notes are on the crystal's structure and ground state.", "The magnetic order is undecided, since the lowest states are too close to rank with confidence."]}, "run_times": {"this_property": ["r²SCAN single point with band energies, 2 runs (8 atoms, 384 k-points): 13 s (bands at 75 k-points) and 14 s (bands at 175 k-points) on 4 vCPUs (AMD EPYC).", "r²SCAN single point with band energies, 3 runs (8 atoms, 384 k-points): from 8 s to 8 s (both of those: bands at 320 k-points) on 16 vCPUs (AMD EPYC), summing to 24 s.", "BoltzTraP2, band interpolation and Boltzmann transport, 3 runs (8 atoms): from 6 s (5 bands, 75 irreducible k-points) to 7 s (6 bands, 440 irreducible k-points) on 4 vCPUs (AMD EPYC), summing to 20 s.", "Together these used 9.5 vCPU-minutes."]}}